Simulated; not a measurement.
{"material": "R-3m Tl₂O(0001) on Fm-3m Rb₂S(111)", "family": "junctions of semiconductors and insulators", "design": {"substrate": "Rb2S", "film": "Tl2O", "fit": 1}, "method": "One abrupt interface between two stoichiometric slabs in vacuum, at 0 K, with the film strained to the substrate. Indices are on the axes of each space group's standard setting. Each crystal was relaxed beforehand in r²SCAN+rVV10 in VASP. The learned potential PET-MAD ranked its faces and endings, and with D3 chose the arrangement, and but for magnetic metals and some other magnets set the film's thinning and inner displacements and each slab's far face, which DFT holds as they are. r²SCAN+rVV10 in our DFT code (PAW, 480 eV, dipole correction) relaxed up to 6 Å on each side of the interface, and the same atoms of each slab alone, for up to three pairs of endings. The values are those of the pair with the highest work of separation less the cost of its two cuts, which is the potential's less what the bare slabs gain in DFT. Band edges are those of the unstrained bulk crystals in HSE06, plus any spin–orbit shift from r²SCAN in VASP, lined up by the atoms' potentials in each slab's middle, and followed to the interface along any field there.", "check_against_measurements": {"summary": "The valence offsets were compared with published measurements on 103 pairs, whatever face was measured, and the conduction offsets on 40, many of them derived from measured gaps. They were 0.91 and 0.93 eV off (root mean square). Half of the valence offsets were within 0.38 eV, but 19 missed by over 1 eV, and the worst by 3.9 eV. Sorted afterwards, those with a face that is said to be made neutral by a partly filled plane, or with a warning of a field, did no better than predicting no change, and those with a gap of over 6 eV were about 1.2 eV off. The work and the dipole are unchecked. About a fifth of the library was added after this comparison: most of its magnets, ordered alloys and semimetals, every crystal of over 24 atoms, and those with Pr, Nd or a noble gas.", "properties": {"valence offset": {"bar": "missed, with a mean error in a change of 0.92 eV, against a bar of 0.35 and 1.76 for predicting no change", "least_change_taken_as_resolved": "0.95 eV"}, "conduction offset": {"bar": "missed, with a mean error in a change of 0.70 eV, against a bar of 0.35 and 1.42 for predicting no change", "least_change_taken_as_resolved": "0.95 eV"}}}, "known_limit": "Our DFT code often warns that a k-mesh, which is shifted off Γ, lacks the crystal's symmetry. For 107 bulk crystals with that warning, the HSE06 gaps were within 0.1 eV of VASP's. Its effect on the slabs is untested.", "warnings": ["Nothing tests how far the two crystals would react in time, or whether this interface could be grown. Other faces, endings or oxygen contents can give very different values."], "substrate": {"formula": "Rb2S", "space_group": "Fm-3m", "lattice_lengths_A": [7.717, 7.717, 7.717], "face": "(111)", "cells_in_the_ending": 1, "outer_planes_before_relaxing": "Rb, S at 1.1 Å, Rb at 2.2 Å", "on_the_relaxed_bare_face": "each element's outermost atom lies at a depth of 0.0 Å for Rb and 1.2 Å for S", "hse06_gap_eV": 2.96, "r2scan_rvv10_gap_without_spin_orbit_coupling_eV": 2.27, "spin_orbit_coupling_included": true, "bare_ionisation_energy_eV": 3.35, "bare_electron_affinity_eV": 0.39}, "film": {"formula": "Tl2O", "space_group": "R-3m", "lattice_lengths_A": [3.512, 3.512, 38.201], "face": "(0001)", "cells_in_the_ending": 1, "outer_planes_before_relaxing": "Tl, O at 1.5 Å", "on_the_relaxed_bare_face": "each element's outermost atom lies at a depth of 0.0 Å for Tl and 1.5 Å for O", "note": "The lattice lengths are the unstrained crystal's, and the bare levels the strained film's.", "hse06_gap_eV": 0.96, "r2scan_rvv10_gap_without_spin_orbit_coupling_eV": 0.79, "spin_orbit_coupling_included": true, "bare_ionisation_energy_eV": 5.09, "bare_electron_affinity_eV": 4.12}, "fit": "7 cells of Tl₂O(0001) on 3 of Rb₂S(111), with [5-4-10] along [1-21], in 77.4 Å² and 129 atoms; the film is strained by +1.7% and +1.7% in the plane and −1.2% along its normal", "values": {"valence_offset_eV": -0.57, "conduction_offset_eV": -2.56, "work_of_separation_J_per_m2": 0.2, "shortest_distance_across_A": 3.58, "interface_dipole_eV": 1.17, "alignment": "staggered (type II), with the lower conduction edge in Tl₂O and the higher valence edge in Rb₂S"}, "standard_errors": {"valence_offset_eV": 0.01, "conduction_offset_eV": 0.01, "interface_dipole_eV": 0.04}, "definitions": {"valence_offset_eV": "The film's valence edge less the substrate's.", "conduction_offset_eV": "The film's conduction edge less the substrate's.", "work_of_separation_J_per_m2": "The energy to part the interface into two relaxed slabs, with the film still strained.", "shortest_distance_across_A": "The shortest distance between an atom of the substrate and one of the film.", "interface_dipole_eV": "How far joining raises the film's levels against the substrate's, from where a common vacuum level puts them.", "standard_errors": "Rough allowances for tied endings, a field in a slab, charge in r²SCAN's bands or a semimetal's gap on the k-mesh. They aren't statistical, and leave out the method's own error."}, "search": ["the learned potential PET-MAD, with D3's dispersion, relaxed 32 placings of 2 pairs of endings, and has a work of separation of 0.31 J/m² for this one", "Rb₂S ends, before relaxing and in one cell of its face, in Rb, S at 1.1 Å, Rb at 2.2 Å", "Tl₂O ends, before relaxing and in one cell of its face, in Tl, O at 1.5 Å"], "other_endings": ["in the same DFT with Tl₂O ending in another arrangement of the same planes, which ranks 0.01 J/m² behind: valence offset −0.59 eV, conduction offset −2.59 eV, dipole +1.10 eV and work of separation 0.20 J/m², with a bare ionisation energy of 5.04 eV for Tl₂O and Tl–Rb nearest across (its joined cell's furthest atom, of Rb, moved 0.12 Å)", "another pair of endings ties with the first, in this ranking or in the potential's alone, so its values could have come first"], "bonding": "shortest distance across 3.58 Å (Tl–Rb, the film's atom first); contacts within 1.17 times their covalent radii and 0.7 Å of both atoms' shortest: Tl–Rb 9.0 per nm² at 3.58–3.99 Å", "structure": {"cell_A": [[0.0, 9.451, 0.0], [-8.185, -4.726, 0.0], [0.0, 0.0, 60.48]], "symbols": "Rb S Rb Rb S Rb Rb S Rb Rb S Rb Rb S Rb Rb S Rb Rb S Rb Rb S Rb Rb S Rb Rb S Rb Rb S Rb Rb S Rb Rb S Rb Rb S Rb Rb S Rb Tl O Tl Tl O Tl Tl O Tl Tl O Tl Tl O Tl Tl O Tl Tl O Tl Tl O Tl Tl O Tl Tl O Tl Tl O Tl Tl O Tl Tl O Tl Tl O Tl Tl O Tl Tl O Tl Tl O Tl Tl O Tl Tl O Tl Tl O Tl Tl O Tl Tl O Tl Tl O Tl Tl O Tl Tl O Tl Tl O Tl Tl O Tl Tl O Tl", "substrate_atoms": 45, "positions_from_the_learned_potential_A": [[-2.73, 1.58, 7.55], [-5.45, 3.16, 8.72], [-5.46, 0.0, 9.87], [-5.46, 3.15, 12.1], [-5.46, -0.0, 13.21], [-2.73, 1.58, 14.32], [-5.46, -0.0, 16.55], [-2.73, 1.58, 17.67], [-5.46, 3.15, 18.78], [-2.73, 1.58, 21.01], [-5.46, 3.15, 22.12], [-5.45, 0.0, 23.27], [-5.47, 3.15, 25.53], [-5.46, -0.02, 26.55], [-2.72, 1.55, 27.6], [-5.46, -3.14, 7.55], [-8.18, -1.56, 8.72], [-8.18, -4.72, 9.87], [-8.18, -1.58, 12.1], [0.0, 0.0, 13.21], [-5.46, 6.3, 14.32], [0.0, 0.0, 16.55], [-5.46, -3.15, 17.67], [-8.18, -1.58, 18.78], [-5.46, -3.15, 21.01], [0.0, 3.15, 22.12], [-8.18, 4.72, 23.28], [-8.15, -1.59, 25.52], [-8.17, 4.71, 26.56], [-5.42, 6.29, 27.84], [-8.18, 1.58, 7.55], [-2.73, -1.56, 8.72], [-2.73, 4.73, 9.87], [-2.73, 7.88, 12.1], [-2.73, 4.73, 13.21], [-0.0, 6.3, 14.32], [-2.73, 4.73, 16.55], [0.0, 6.3, 17.67], [-2.73, 7.88, 18.78], [0.0, 6.3, 21.01], [-2.73, 7.88, 22.12], [-2.72, 4.72, 23.28], [-2.71, 7.84, 25.52], [-2.71, 4.72, 26.57], [-8.16, 1.56, 27.8], [-0.57, 2.19, 52.93], [-7.2, -3.89, 51.44], [-6.8, -1.86, 49.95], [-7.19, -3.89, 46.63], [-6.8, -1.86, 45.14], [-0.56, 2.19, 43.65], [-0.18, 4.22, 40.34], [-6.8, -1.86, 38.85], [-0.56, 2.19, 37.36], [-6.81, -1.85, 34.07], [-0.59, 2.21, 32.54], [-7.21, -3.89, 31.09], [-2.9, -0.51, 52.93], [-1.35, 7.59, 51.44], [-0.95, 0.16, 49.95], [-1.35, 7.59, 46.63], [-0.96, 0.17, 45.14], [-2.9, -0.51, 43.65], [-2.52, 1.52, 40.34], [-0.96, 0.17, 38.85], [-2.9, -0.51, 37.36], [-0.96, 0.15, 34.08], [-2.9, -0.5, 32.54], [-1.38, 7.6, 31.08], [-7.58, 3.54, 52.93], [-6.03, 2.19, 51.44], [-5.63, 4.22, 49.95], [-6.02, 2.19, 46.63], [-5.63, 4.22, 45.14], [-7.58, 3.54, 43.65], [-7.19, -3.89, 40.34], [-5.63, 4.22, 38.85], [-7.58, 3.54, 37.36], [-5.65, 4.21, 34.06], [-7.6, 3.56, 32.53], [-6.02, 2.2, 31.07], [-5.24, 6.24, 52.93], [-3.69, 4.89, 51.44], [-3.29, 6.92, 49.95], [-3.68, 4.89, 46.63], [-3.29, 6.92, 45.14], [-5.24, 6.24, 43.65], [-4.85, -1.18, 40.34], [-3.29, 6.92, 38.85], [-5.24, 6.24, 37.36], [-3.3, 6.91, 34.06], [-5.26, 6.25, 32.59], [-3.69, 4.89, 31.08], [-1.73, 5.56, 52.93], [-0.18, 4.21, 51.44], [-7.97, 1.52, 49.95], [-0.18, 4.22, 46.63], [-7.97, 1.52, 45.14], [-1.73, 5.57, 43.65], [-1.35, 7.59, 40.34], [-7.97, 1.52, 38.85], [-1.73, 5.57, 37.36], [-7.98, 1.51, 34.04], [-1.75, 5.55, 32.52], [-0.19, 4.2, 31.06], [-6.41, 0.16, 52.93], [-4.86, -1.19, 51.44], [-4.46, 0.84, 49.95], [-4.85, -1.18, 46.63], [-4.46, 0.84, 45.14], [-6.41, 0.17, 43.65], [-6.02, 2.19, 40.34], [-4.46, 0.84, 38.85], [-6.41, 0.17, 37.36], [-4.48, 0.84, 34.07], [-6.41, 0.17, 32.52], [-4.86, -1.18, 31.09], [-4.07, 2.86, 52.93], [-2.52, 1.51, 51.44], [-2.12, 3.54, 49.95], [-2.52, 1.52, 46.63], [-2.12, 3.54, 45.14], [-4.07, 2.87, 43.65], [-3.68, 4.89, 40.34], [-2.12, 3.54, 38.85], [-4.07, 2.87, 37.36], [-2.13, 3.55, 34.08], [-4.09, 2.85, 32.54], [-2.51, 1.52, 31.14]], "relaxed_positions_A": [[-2.73, 1.58, 7.55], [-5.45, 3.16, 8.72], [-5.46, 0.0, 9.87], [-5.46, 3.15, 12.1], [-5.46, 0.0, 13.21], [-2.73, 1.58, 14.32], [-5.46, 0.0, 16.55], [-2.73, 1.58, 17.67], [-5.46, 3.15, 18.78], [-2.73, 1.58, 21.01], [-5.46, 3.15, 22.12], [-5.45, -0.0, 23.24], [-5.46, 3.15, 25.48], [-5.45, -0.02, 26.58], [-2.72, 1.56, 27.58], [-5.46, -3.14, 7.55], [-8.18, -1.56, 8.72], [-8.18, -4.72, 9.87], [-8.18, -1.58, 12.1], [0.0, 0.0, 13.21], [-5.46, 6.3, 14.32], [0.0, 0.0, 16.55], [-5.46, -3.15, 17.67], [-8.18, -1.58, 18.78], [-5.46, -3.15, 21.01], [0.0, 3.15, 22.12], [-8.18, 4.72, 23.25], [-8.16, -1.58, 25.48], [-8.16, 4.71, 26.59], [-5.43, 6.29, 27.74], [-8.18, 1.58, 7.55], [-2.73, -1.56, 8.72], [-2.73, 4.73, 9.87], [-2.73, 7.88, 12.1], [-2.73, 4.73, 13.21], [0.0, 6.3, 14.32], [-2.73, 4.73, 16.55], [0.0, 6.3, 17.67], [-2.73, 7.88, 18.78], [0.0, 6.3, 21.01], [-2.73, 7.88, 22.12], [-2.73, 4.72, 23.25], [-2.71, 7.85, 25.48], [-2.72, 4.73, 26.59], [-8.16, 1.56, 27.72], [-0.59, 2.21, 52.91], [-7.22, -3.87, 51.42], [-6.83, -1.84, 49.93], [-7.22, -3.86, 46.61], [-6.83, -1.84, 45.12], [-0.59, 2.21, 43.63], [-0.2, 4.24, 40.32], [-6.83, -1.84, 38.83], [-0.59, 2.21, 37.34], [-6.81, -1.85, 34.03], [-0.59, 2.2, 32.55], [-7.21, -3.9, 31.06], [-2.93, -0.49, 52.91], [-1.38, 7.61, 51.42], [-0.98, 0.19, 49.93], [-1.37, 7.61, 46.61], [-0.98, 0.19, 45.12], [-2.93, -0.49, 43.63], [-2.54, 1.54, 40.32], [-0.98, 0.19, 38.83], [-2.93, -0.49, 37.34], [-0.95, 0.16, 34.06], [-2.89, -0.5, 32.56], [-1.38, 7.61, 31.06], [-7.61, 3.56, 52.91], [-6.05, 2.21, 51.42], [-5.66, 4.24, 49.93], [-6.05, 2.21, 46.61], [-5.66, 4.24, 45.12], [-7.61, 3.56, 43.63], [-7.22, -3.86, 40.32], [-5.66, 4.24, 38.83], [-7.61, 3.56, 37.34], [-5.64, 4.21, 34.03], [-7.61, 3.56, 32.52], [-6.02, 2.19, 31.03], [-5.27, 6.26, 52.91], [-3.72, 4.91, 51.42], [-3.32, 6.94, 49.93], [-3.71, 4.91, 46.61], [-3.32, 6.94, 45.12], [-5.27, 6.26, 43.63], [-4.88, -1.16, 40.32], [-3.32, 6.94, 38.83], [-5.27, 6.26, 37.34], [-3.3, 6.91, 34.03], [-5.26, 6.25, 32.6], [-3.69, 4.89, 31.04], [-1.76, 5.58, 52.91], [-0.21, 4.23, 51.42], [-7.99, 1.54, 49.93], [-0.2, 4.24, 46.61], [-8.0, 1.54, 45.12], [-1.76, 5.59, 43.63], [-1.37, 7.61, 40.32], [-8.0, 1.54, 38.83], [-1.76, 5.59, 37.34], [-7.98, 1.52, 34.0], [-1.75, 5.54, 32.51], [-0.19, 4.19, 31.04], [-6.44, 0.18, 52.91], [-4.89, -1.17, 51.42], [-4.49, 0.86, 49.93], [-4.88, -1.16, 46.61], [-4.49, 0.86, 45.12], [-6.44, 0.19, 43.63], [-6.05, 2.21, 40.32], [-4.49, 0.86, 38.83], [-6.44, 0.19, 37.34], [-4.49, 0.84, 34.05], [-6.4, 0.18, 32.5], [-4.86, -1.18, 31.05], [-4.1, 2.88, 52.91], [-2.55, 1.53, 51.42], [-2.15, 3.56, 49.93], [-2.54, 1.54, 46.61], [-2.15, 3.56, 45.12], [-4.1, 2.89, 43.63], [-3.71, 4.91, 40.32], [-2.15, 3.56, 38.83], [-4.1, 2.89, 37.34], [-2.13, 3.56, 34.05], [-4.09, 2.84, 32.55], [-2.52, 1.51, 31.15]], "largest_force_eV_per_A": 0.02}, "run_times": ["structure search with the learned potential PET-MAD and D3 (129 atoms): 123 s on 16 vCPUs (AMD EPYC).", "r²SCAN+rVV10 potentials and edges of a bulk crystal in our DFT code, 2 runs (3 to 6 atoms): 4 to 14 s each on 16 vCPUs (AMD EPYC, Intel Xeon).", "HSE06 band edges of a bulk crystal in our DFT code, 2 runs (3 to 6 atoms): 5 to 8 s each on 16 vCPUs (AMD EPYC).", "r²SCAN+rVV10 relaxation of a slab in our DFT code, 5 runs (45 to 129 atoms): 40 to 515 s each on 16 vCPUs (Intel Xeon).", "r²SCAN+rVV10 single point of a slab in our DFT code, 2 runs (129 atoms): 177 to 263 s each on 60 vCPUs (Intel Xeon).", "r²SCAN+rVV10 single point of a slab in our DFT code, 3 runs (45 to 84 atoms): 43 to 227 s each on 16 vCPUs (Intel Xeon)."]}